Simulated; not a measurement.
{"step": "CH3C(CH2)CH2* → tmm* + H*", "abbreviations": {"tmm": "trimethylenemethane, C4H6"}, "face": "HfN(100)", "method": "r²SCAN+rVV10 single points in two plane-wave PAW programs, our DFT code and VASP 6.6.1 (at 600 eV, mostly on its GW or hard potentials, with real-space projectors and from a rough start in RPBE), on a saddle and the minima on its two sides, as rev-vdW-DF2 made them from a learned potential's path. They share the slab of 80 atoms, the k-mesh and the smearing. Both values are without spin, so that they can be compared. rev-vdW-DF2 found no moment at the saddle, though r²SCAN may have a lower, magnetic state. The minima needn't be the lowest states of the reactants and products, and a star marks what is adsorbed. This tests the programs, and says nothing of the functional's own error.", "bonded": {"before": "C to 1 Hf (×2)", "top": "C to 1 Hf (×2); H to 2 Hf", "after": "C to 1 Hf (×2); H to 2 Hf"}, "top_above_the_minimum_before_it_eV": {"our DFT code": 1.254, "VASP": 1.264, "difference": "0.010 eV, 0.8% of their mean size"}, "top_above_the_minimum_after_it_eV": {"our DFT code": 0.353, "VASP": 0.34, "difference": "0.013 eV, 3.8% of their mean size"}, "run_times": ["r²SCAN+rVV10 single point on a slab in our DFT code, with a search for lower electronic states, 3 runs (91 atoms): 294 to 747 s each on 16 vCPUs (AMD EPYC, Intel Xeon)."]}